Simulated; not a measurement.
{"material": "P4₂/nmc ZrO₂(100) on R-3c LaAlO₃(01-12)", "family": "junctions of semiconductors and insulators", "design": {"substrate": "LaAlO3", "film": "ZrO2 P4_2/nmc", "fit": 1}, "method": "One abrupt interface between two stoichiometric slabs in vacuum, at 0 K, with the film strained to the substrate. Indices are on the axes of each space group's standard setting. Each crystal was relaxed beforehand in r²SCAN+rVV10 in VASP. The learned potential PET-MAD ranked its faces and endings, and with D3 chose the arrangement, and but for magnetic metals and some other magnets set the film's thinning and inner displacements and each slab's far face, which DFT holds as they are. r²SCAN+rVV10 in our DFT code (PAW, 480 eV, dipole correction) relaxed up to 6 Å on each side of the interface, and the same atoms of each slab alone, for up to three pairs of endings. The values are those of the pair with the highest work of separation less the cost of its two cuts, which is the potential's less what the bare slabs gain in DFT. Band edges are those of the unstrained bulk crystals in HSE06, plus any spin–orbit shift from r²SCAN in VASP, lined up by the atoms' potentials in each slab's middle, and followed to the interface along any field there.", "check_against_measurements": {"summary": "The valence offsets were compared with published measurements on 103 pairs, whatever face was measured, and the conduction offsets on 40, many of them derived from measured gaps. They were 0.91 and 0.93 eV off (root mean square). Half of the valence offsets were within 0.38 eV, but 19 missed by over 1 eV, and the worst by 3.9 eV. Sorted afterwards, those with a face that is said to be made neutral by a partly filled plane, or with a warning of a field, did no better than predicting no change, and those with a gap of over 6 eV were about 1.2 eV off. The work and the dipole are unchecked. About a fifth of the library was added after this comparison: most of its magnets, ordered alloys and semimetals, every crystal of over 24 atoms, and those with Pr, Nd or a noble gas.", "properties": {"valence offset": {"bar": "missed, with a mean error in a change of 0.92 eV, against a bar of 0.35 and 1.76 for predicting no change", "least_change_taken_as_resolved": "0.95 eV"}, "conduction offset": {"bar": "missed, with a mean error in a change of 0.70 eV, against a bar of 0.35 and 1.42 for predicting no change", "least_change_taken_as_resolved": "0.95 eV"}}}, "warnings": ["Nothing tests how far the two crystals would react in time, or whether this interface could be grown. Other faces, endings or oxygen contents can give very different values."], "caution": "Some of these results are doubtful; see the notes after them.", "substrate": {"formula": "LaAlO3", "space_group": "R-3c", "lattice_lengths_A": [5.35, 5.35, 13.066], "face": "(01-12)", "cells_in_the_ending": 1, "outer_planes_before_relaxing": "LaO, Al₂O₄ at 1.9 Å (the cut goes through a plane of La₂O₂, and leaves it partly filled, with LaO)", "on_the_relaxed_bare_face": "each element's outermost atom lies at a depth of 0.0 Å for O, 0.1 Å for La and 1.8 Å for Al", "hse06_gap_eV": 5.24, "r2scan_rvv10_gap_without_spin_orbit_coupling_eV": 4.34, "spin_orbit_coupling_included": true, "bare_ionisation_energy_eV": 4.8, "bare_electron_affinity_eV": -0.44}, "film": {"formula": "ZrO2", "space_group": "P4_2/nmc", "lattice_lengths_A": [3.596, 3.596, 5.201], "face": "(100)", "cells_in_the_ending": 1, "outer_planes_before_relaxing": "ZrO₂, ZrO₂ at 1.8 Å", "on_the_relaxed_bare_face": "each element's outermost atom lies at a depth of 0.0 Å for O and 0.4 Å for Zr", "note": "The lattice lengths are the unstrained crystal's, and the bare levels the strained film's.", "hse06_gap_eV": 5.69, "r2scan_rvv10_gap_without_spin_orbit_coupling_eV": 4.58, "spin_orbit_coupling_included": true, "bare_ionisation_energy_eV": 7.34, "bare_electron_affinity_eV": 1.65}, "fit": "3 cells of ZrO₂(100) on 2 of LaAlO₃(01-12), with [001] along [01-1-1], in 57.1 Å² and 199 atoms; the film is strained by +2.7% and −0.8% in the plane and +0.2% along its normal", "values": {"valence_offset_eV": -1.01, "conduction_offset_eV": -0.56, "work_of_separation_J_per_m2": 1.86, "shortest_distance_across_A": 1.98, "interface_dipole_eV": 1.52, "alignment": "staggered (type II), with the lower conduction edge in ZrO₂ and the higher valence edge in LaAlO₃"}, "standard_errors": {}, "definitions": {"valence_offset_eV": "The film's valence edge less the substrate's.", "conduction_offset_eV": "The film's conduction edge less the substrate's.", "work_of_separation_J_per_m2": "The energy to part the interface into two relaxed slabs, with the film still strained.", "shortest_distance_across_A": "The shortest distance between an atom of the substrate and one of the film.", "interface_dipole_eV": "How far joining raises the film's levels against the substrate's, from where a common vacuum level puts them."}, "search": ["the learned potential PET-MAD, with D3's dispersion, relaxed 32 placings, and has a work of separation of 2.01 J/m² for this one", "LaAlO₃ ends, before relaxing and in one cell of its face, in LaO, Al₂O₄ at 1.9 Å (the cut goes through a plane of La₂O₂, and leaves it partly filled, with LaO)", "ZrO₂ ends, before relaxing and in one cell of its face, in ZrO₂, ZrO₂ at 1.8 Å"], "other_endings": [], "bonding": "shortest distance across 1.98 Å (Zr–O, the film's atom first); contacts within 1.17 times their covalent radii and 0.7 Å of both atoms' shortest: Zr–O 3.5 per nm² at 1.98–2.01 Å, O–La 7.0 per nm² at 2.35–3.04 Å", "structure": {"cell_A": [[5.339, 0.0, 0.0], [0.0, 10.699, 0.0], [0.0, 0.0, 53.76]], "symbols": "La O O O Al Al O O La La O O O O Al Al O O La La O O O O Al Al O O La La O O O O Al Al O O La La O O O O Al Al O O La O La O O O Al Al O O La La O O O O Al Al O O La La O O O O Al Al O O La La O O O O Al Al O O La La O O O O Al Al O O La O Zr O O Zr O O Zr O O Zr O O Zr O O Zr O O Zr O O Zr O O Zr O O Zr O O Zr O O Zr O O Zr O O Zr O O Zr O O Zr O O Zr O O Zr O O Zr O O Zr O O Zr O O Zr O O Zr O O Zr O O Zr O O Zr O O Zr O O Zr O O Zr O O Zr O O Zr O O Zr O O Zr O O", "substrate_atoms": 100, "positions_from_the_learned_potential_A": [[5.31, 2.43, 7.71], [5.31, 0.32, 7.44], [1.27, 3.9, 9.24], [3.97, 3.92, 9.23], [5.3, 10.62, 9.23], [2.63, 2.71, 9.56], [3.98, 1.41, 9.48], [1.32, 1.39, 9.48], [2.62, 0.03, 11.17], [5.3, 2.68, 11.3], [2.64, 2.85, 11.33], [5.31, 5.19, 11.21], [3.9, 1.26, 13.05], [1.23, 1.41, 13.05], [2.64, 2.67, 13.15], [5.31, 0.0, 13.15], [1.38, 4.09, 13.26], [4.05, 3.94, 13.26], [5.31, 2.67, 15.04], [2.64, 0.0, 15.04], [5.31, 0.15, 15.04], [2.64, 2.52, 15.04], [1.24, 3.94, 16.83], [3.91, 4.09, 16.83], [5.32, 0.0, 16.93], [2.65, 2.67, 16.93], [4.06, 1.41, 17.04], [1.39, 1.26, 17.04], [2.65, 0.0, 18.82], [5.32, 2.67, 18.82], [2.65, 2.83, 18.82], [5.32, 5.2, 18.82], [3.92, 1.26, 20.61], [1.25, 1.41, 20.61], [2.65, 2.68, 20.72], [5.33, 10.69, 20.71], [1.4, 4.1, 20.78], [4.06, 3.94, 20.82], [5.34, 2.65, 22.61], [2.63, 0.05, 22.73], [0.03, 0.08, 22.6], [2.59, 2.58, 22.61], [1.24, 3.98, 24.45], [4.05, 4.06, 24.29], [5.25, 10.67, 24.49], [2.7, 2.74, 24.54], [4.05, 1.42, 24.42], [1.3, 1.31, 24.62], [0.05, 2.45, 26.22], [2.9, 2.94, 26.36], [5.31, 7.78, 7.71], [5.31, 5.67, 7.44], [1.27, 9.25, 9.24], [3.97, 9.27, 9.23], [5.3, 5.27, 9.23], [2.63, 8.06, 9.56], [3.98, 6.76, 9.48], [1.32, 6.74, 9.48], [2.62, 5.38, 11.17], [5.3, 8.03, 11.3], [2.64, 8.2, 11.33], [5.31, 10.54, 11.21], [3.9, 6.61, 13.05], [1.23, 6.76, 13.05], [2.64, 8.02, 13.15], [5.31, 5.35, 13.15], [1.38, 9.44, 13.26], [4.05, 9.29, 13.26], [5.31, 8.02, 15.04], [2.64, 5.35, 15.04], [5.31, 5.5, 15.04], [2.64, 7.87, 15.04], [1.24, 9.29, 16.83], [3.91, 9.44, 16.83], [5.32, 5.35, 16.93], [2.65, 8.02, 16.93], [4.06, 6.76, 17.04], [1.39, 6.61, 17.04], [2.65, 5.35, 18.82], [5.32, 8.02, 18.82], [2.65, 8.17, 18.82], [5.32, 10.55, 18.82], [3.92, 6.61, 20.61], [1.25, 6.76, 20.61], [2.66, 8.02, 20.7], [5.33, 5.35, 20.7], [1.4, 9.43, 20.8], [4.07, 9.28, 20.79], [0.01, 8.06, 22.53], [2.67, 5.29, 22.64], [0.03, 5.54, 22.56], [2.64, 7.82, 22.57], [1.3, 9.29, 24.45], [3.99, 9.29, 24.3], [0.01, 5.37, 24.35], [2.7, 7.96, 24.35], [4.09, 6.74, 24.68], [1.36, 6.67, 24.65], [0.14, 8.12, 26.2], [4.8, 10.54, 26.44], [2.46, 6.85, 45.95], [1.32, 8.63, 46.32], [3.81, 8.63, 46.25], [5.2, 8.63, 44.74], [1.04, 6.85, 44.48], [3.78, 6.85, 44.41], [3.03, 6.85, 42.46], [2.06, 8.63, 42.48], [4.72, 8.63, 42.64], [0.42, 8.63, 40.79], [1.45, 6.85, 40.79], [4.12, 6.85, 40.79], [3.1, 6.85, 38.99], [2.07, 8.63, 38.99], [4.74, 8.62, 38.99], [0.42, 8.63, 37.19], [1.45, 6.85, 37.19], [4.12, 6.85, 37.19], [3.1, 6.85, 35.39], [2.07, 8.63, 35.39], [4.74, 8.62, 35.39], [0.42, 8.63, 33.58], [1.45, 6.85, 33.58], [4.12, 6.85, 33.58], [3.05, 6.78, 31.89], [2.0, 8.59, 31.86], [4.62, 8.68, 31.84], [0.29, 8.6, 30.11], [1.43, 6.93, 29.82], [4.08, 6.8, 30.1], [3.0, 6.75, 28.36], [2.36, 8.46, 27.29], [4.64, 8.55, 28.33], [2.46, 10.42, 45.95], [1.32, 1.5, 46.32], [3.81, 1.5, 46.25], [5.2, 1.5, 44.74], [1.04, 10.42, 44.48], [3.78, 10.42, 44.41], [3.03, 10.42, 42.46], [2.06, 1.5, 42.48], [4.72, 1.5, 42.64], [0.42, 1.5, 40.79], [1.45, 10.42, 40.79], [4.12, 10.42, 40.79], [3.1, 10.41, 38.99], [2.07, 1.49, 38.99], [4.74, 1.49, 38.99], [0.42, 1.5, 37.19], [1.45, 10.42, 37.19], [4.12, 10.42, 37.19], [3.1, 10.41, 35.39], [2.07, 1.49, 35.39], [4.74, 1.49, 35.39], [0.42, 1.5, 33.58], [1.45, 10.42, 33.58], [4.12, 10.42, 33.58], [3.06, 10.38, 31.77], [2.1, 1.5, 31.64], [4.77, 1.55, 31.73], [0.46, 1.28, 29.93], [1.5, 10.2, 30.01], [4.18, 10.43, 29.94], [3.46, 10.43, 27.96], [1.9, 1.2, 28.17], [4.48, 1.7, 28.33], [2.46, 3.28, 45.95], [1.32, 5.07, 46.32], [3.81, 5.07, 46.25], [5.2, 5.07, 44.74], [1.04, 3.28, 44.48], [3.78, 3.28, 44.41], [3.03, 3.28, 42.46], [2.06, 5.07, 42.48], [4.72, 5.07, 42.64], [0.42, 5.07, 40.79], [1.45, 3.28, 40.79], [4.12, 3.29, 40.79], [3.1, 3.28, 38.99], [2.07, 5.06, 38.99], [4.74, 5.06, 38.99], [0.42, 5.07, 37.19], [1.45, 3.28, 37.19], [4.12, 3.29, 37.19], [3.1, 3.28, 35.39], [2.07, 5.06, 35.39], [4.74, 5.06, 35.39], [0.42, 5.07, 33.58], [1.45, 3.28, 33.58], [4.12, 3.29, 33.58], [3.15, 3.34, 31.81], [2.04, 5.05, 31.77], [4.76, 5.07, 31.81], [0.22, 5.1, 29.68], [1.19, 3.21, 29.77], [3.91, 3.69, 29.93], [2.77, 3.12, 28.33], [1.86, 5.05, 28.16], [4.55, 5.49, 27.92]], "relaxed_positions_A": [[5.31, 2.43, 7.71], [5.31, 0.32, 7.44], [1.27, 3.9, 9.24], [3.97, 3.92, 9.23], [5.3, 10.62, 9.23], [2.63, 2.71, 9.56], [3.98, 1.41, 9.48], [1.32, 1.39, 9.48], [2.62, 0.03, 11.17], [5.3, 2.68, 11.3], [2.64, 2.85, 11.33], [5.31, 5.19, 11.21], [3.9, 1.26, 13.05], [1.23, 1.41, 13.05], [2.64, 2.67, 13.15], [5.31, 0.0, 13.15], [1.38, 4.09, 13.26], [4.05, 3.94, 13.26], [5.31, 2.67, 15.04], [2.64, 0.0, 15.04], [5.31, 0.15, 15.04], [2.64, 2.52, 15.04], [1.24, 3.94, 16.83], [3.91, 4.09, 16.83], [5.32, 0.0, 16.93], [2.65, 2.67, 16.93], [4.06, 1.41, 17.04], [1.39, 1.26, 17.04], [2.65, 0.0, 18.82], [5.32, 2.67, 18.82], [2.65, 2.83, 18.82], [5.32, 5.2, 18.82], [3.92, 1.26, 20.61], [1.25, 1.41, 20.61], [2.65, 2.68, 20.71], [5.33, 10.7, 20.71], [1.4, 4.1, 20.81], [4.06, 3.94, 20.84], [5.34, 2.65, 22.6], [2.64, 0.04, 22.73], [0.03, 0.09, 22.61], [2.59, 2.57, 22.62], [1.24, 3.98, 24.46], [4.06, 4.05, 24.33], [5.26, 10.68, 24.5], [2.7, 2.74, 24.55], [4.06, 1.42, 24.45], [1.3, 1.3, 24.65], [0.04, 2.47, 26.2], [2.87, 2.93, 26.39], [5.31, 7.78, 7.71], [5.31, 5.67, 7.44], [1.27, 9.25, 9.24], [3.97, 9.27, 9.23], [5.3, 5.27, 9.23], [2.63, 8.06, 9.56], [3.98, 6.76, 9.48], [1.32, 6.74, 9.48], [2.62, 5.38, 11.17], [5.3, 8.03, 11.3], [2.64, 8.2, 11.33], [5.31, 10.54, 11.21], [3.9, 6.61, 13.05], [1.23, 6.76, 13.05], [2.64, 8.02, 13.15], [5.31, 5.35, 13.15], [1.38, 9.44, 13.26], [4.05, 9.29, 13.26], [5.31, 8.02, 15.04], [2.64, 5.35, 15.04], [5.31, 5.5, 15.04], [2.64, 7.87, 15.04], [1.24, 9.29, 16.83], [3.91, 9.44, 16.83], [5.32, 5.35, 16.93], [2.65, 8.02, 16.93], [4.06, 6.76, 17.04], [1.39, 6.61, 17.04], [2.65, 5.35, 18.82], [5.32, 8.02, 18.82], [2.65, 8.17, 18.82], [5.32, 10.55, 18.82], [3.92, 6.61, 20.61], [1.25, 6.76, 20.61], [2.66, 8.02, 20.7], [5.33, 5.35, 20.7], [1.4, 9.43, 20.82], [4.06, 9.29, 20.82], [0.01, 8.05, 22.53], [2.67, 5.29, 22.65], [0.02, 5.55, 22.57], [2.64, 7.81, 22.58], [1.31, 9.29, 24.46], [3.99, 9.28, 24.32], [0.01, 5.37, 24.37], [2.7, 7.96, 24.37], [4.09, 6.74, 24.71], [1.37, 6.67, 24.68], [0.13, 8.12, 26.19], [4.79, 10.53, 26.47], [2.46, 6.85, 45.98], [1.32, 8.63, 46.35], [3.81, 8.63, 46.28], [5.19, 8.63, 44.77], [1.04, 6.85, 44.51], [3.77, 6.85, 44.44], [3.03, 6.85, 42.49], [2.06, 8.63, 42.51], [4.72, 8.63, 42.67], [0.42, 8.63, 40.83], [1.45, 6.85, 40.83], [4.12, 6.85, 40.83], [3.1, 6.84, 39.02], [2.07, 8.62, 39.02], [4.74, 8.62, 39.02], [0.42, 8.63, 37.22], [1.45, 6.85, 37.22], [4.12, 6.85, 37.22], [3.1, 6.84, 35.42], [2.07, 8.62, 35.42], [4.74, 8.62, 35.42], [0.42, 8.63, 33.62], [1.45, 6.85, 33.62], [4.12, 6.85, 33.62], [3.06, 6.79, 31.91], [2.01, 8.58, 31.91], [4.64, 8.66, 31.87], [0.29, 8.6, 30.13], [1.45, 6.93, 29.87], [4.1, 6.79, 30.12], [3.01, 6.74, 28.39], [2.37, 8.44, 27.32], [4.64, 8.53, 28.35], [2.46, 10.41, 45.98], [1.32, 1.5, 46.35], [3.81, 1.5, 46.28], [5.19, 1.5, 44.77], [1.04, 10.41, 44.51], [3.77, 10.41, 44.44], [3.03, 10.41, 42.49], [2.06, 1.5, 42.51], [4.72, 1.5, 42.67], [0.42, 1.5, 40.83], [1.45, 10.41, 40.83], [4.12, 10.42, 40.83], [3.1, 10.41, 39.02], [2.07, 1.49, 39.02], [4.74, 1.49, 39.02], [0.42, 1.5, 37.22], [1.45, 10.41, 37.22], [4.12, 10.42, 37.22], [3.1, 10.41, 35.42], [2.07, 1.49, 35.42], [4.74, 1.49, 35.42], [0.42, 1.5, 33.62], [1.45, 10.41, 33.62], [4.12, 10.42, 33.62], [3.07, 10.38, 31.79], [2.11, 1.5, 31.68], [4.78, 1.54, 31.77], [0.46, 1.29, 29.95], [1.5, 10.2, 30.07], [4.18, 10.42, 29.96], [3.47, 10.41, 27.98], [1.91, 1.2, 28.24], [4.48, 1.7, 28.35], [2.46, 3.28, 45.98], [1.32, 5.06, 46.35], [3.81, 5.07, 46.28], [5.19, 5.06, 44.77], [1.04, 3.28, 44.51], [3.77, 3.28, 44.44], [3.03, 3.28, 42.49], [2.06, 5.06, 42.51], [4.72, 5.07, 42.67], [0.42, 5.06, 40.83], [1.45, 3.28, 40.83], [4.12, 3.28, 40.83], [3.1, 3.28, 39.02], [2.07, 5.06, 39.02], [4.74, 5.06, 39.02], [0.42, 5.06, 37.22], [1.45, 3.28, 37.22], [4.12, 3.28, 37.22], [3.1, 3.28, 35.42], [2.07, 5.06, 35.42], [4.74, 5.06, 35.42], [0.42, 5.06, 33.62], [1.45, 3.28, 33.62], [4.12, 3.28, 33.62], [3.16, 3.33, 31.83], [2.05, 5.05, 31.81], [4.77, 5.07, 31.84], [0.24, 5.09, 29.71], [1.21, 3.21, 29.82], [3.93, 3.68, 29.96], [2.78, 3.11, 28.36], [1.87, 5.04, 28.22], [4.56, 5.47, 27.95]], "largest_force_eV_per_A": 0.055}, "notes_on_the_results": {"warnings": ["LaAlO₃'s bare levels, and so the dipole, are those of its partly filled plane, and may be far from a real surface's. So may the line-up, where the crystals hardly bond.", "The joined cell has rearranged, moving an atom of O in LaAlO₃ by 3.4 Å, and another search could end elsewhere.", "Alone, the slab of LaAlO₃ has rearranged, moving an atom of O by 2.7 Å, much as in the joined cell. Its bare levels are that slab's, and the work is measured against it."]}, "run_times": ["structure search with the learned potential PET-MAD and D3 (199 atoms): 501 s on 16 vCPUs (Intel Xeon).", "r²SCAN+rVV10 potentials and edges of a bulk crystal in our DFT code, 2 runs (6 to 10 atoms): 4 to 9 s each on 16 vCPUs (AMD EPYC, Intel Xeon).", "HSE06 band edges of a bulk crystal in our DFT code, 2 runs (6 to 10 atoms): 6 s each on 16 vCPUs (AMD EPYC).", "r²SCAN+rVV10 relaxation of a slab in our DFT code, 3 runs (99 to 199 atoms): 123 to 881 s each on 16 vCPUs (Intel Xeon).", "r²SCAN+rVV10 single point of a slab in our DFT code, 3 runs (99 to 199 atoms): 33 to 140 s each on 16 vCPUs (AMD EPYC)."]}